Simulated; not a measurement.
{"material": "I-42d CuAlS₂(110) on P-4m2 AlInAs₂(100) [zincblende (110)]", "family": "junctions of semiconductors and insulators", "design": {"substrate": "AlInAs2", "film": "CuAlS2", "fit": 1}, "method": "One abrupt interface between two stoichiometric slabs in vacuum, at 0 K, with the film strained to the substrate. Indices are on the axes of each space group's standard setting. Each crystal was relaxed beforehand in r²SCAN+rVV10 in VASP. The learned potential PET-MAD ranked its faces and endings, and with D3 chose the arrangement, and but for magnetic metals and some other magnets set the film's thinning and inner displacements and each slab's far face, which DFT holds as they are. r²SCAN+rVV10 in our DFT code (PAW, 480 eV, dipole correction) relaxed up to 6 Å on each side of the interface, and the same atoms of each slab alone, for up to three pairs of endings. The values are those of the pair with the highest work of separation less the cost of its two cuts, which is the potential's less what the bare slabs gain in DFT. Band edges are those of the unstrained bulk crystals in HSE06, plus any spin–orbit shift from r²SCAN in VASP, lined up by the atoms' potentials in each slab's middle, and followed to the interface along any field there.", "check_against_measurements": {"summary": "The valence offsets were compared with published measurements on 103 pairs, whatever face was measured, and the conduction offsets on 40, many of them derived from measured gaps. They were 0.91 and 0.93 eV off (root mean square). Half of the valence offsets were within 0.38 eV, but 19 missed by over 1 eV, and the worst by 3.9 eV. Sorted afterwards, those with a face that is said to be made neutral by a partly filled plane, or with a warning of a field, did no better than predicting no change, and those with a gap of over 6 eV were about 1.2 eV off. The work and the dipole are unchecked. About a fifth of the library was added after this comparison: most of its magnets, ordered alloys and semimetals, every crystal of over 24 atoms, and those with Pr, Nd or a noble gas.", "properties": {"valence offset": {"bar": "missed, with a mean error in a change of 0.92 eV, against a bar of 0.35 and 1.76 for predicting no change", "least_change_taken_as_resolved": "0.95 eV"}, "conduction offset": {"bar": "missed, with a mean error in a change of 0.70 eV, against a bar of 0.35 and 1.42 for predicting no change", "least_change_taken_as_resolved": "0.95 eV"}}}, "known_limit": "Our DFT code often warns that a k-mesh, which is shifted off Γ, lacks the crystal's symmetry. For 107 bulk crystals with that warning, the HSE06 gaps were within 0.1 eV of VASP's. Its effect on the slabs is untested.", "warnings": ["Under this face, AlInAs₂'s ordered cell has planes with unlike shares of In and Al, where a random alloy's are alike. So its bare levels and the values belong to this ordering and ending, and needn't be the alloy's.", "AlInAs₂ is a small ordered cell, which stands for a crystal whose mixed atoms are usually disordered. Its gap and band edges may differ from a random one's by a few tenths of an eV.", "Nothing tests how far the two crystals would react in time, or whether this interface could be grown. Other faces, endings or oxygen contents can give very different values."], "substrate": {"formula": "AlInAs2", "space_group": "P-4m2", "lattice_lengths_A": [4.14, 4.14, 5.898], "face": "(100)", "cells_in_the_ending": 1, "outer_planes_before_relaxing": "AlAs, InAs at 2.1 Å", "on_the_relaxed_bare_face": "each element's outermost atom lies at a depth of 0.0 Å for As, 0.8 Å for Al and 2.2 Å for In", "hse06_gap_eV": 1.4, "r2scan_rvv10_gap_without_spin_orbit_coupling_eV": 1.22, "spin_orbit_coupling_included": true, "bare_ionisation_energy_eV": 5.44, "bare_electron_affinity_eV": 4.05}, "film": {"formula": "CuAlS2", "space_group": "I-42d", "lattice_lengths_A": [5.277, 5.277, 10.446], "face": "(110)", "cells_in_the_ending": 1, "outer_planes_before_relaxing": "CuAlS₂, CuAlS₂ at 1.9 Å", "on_the_relaxed_bare_face": "each element's outermost atom lies at a depth of 0.0 Å for S, 0.9 Å for Al and 1.0 Å for Cu", "note": "The lattice lengths are the unstrained crystal's, and the bare levels the strained film's.", "hse06_gap_eV": 3.14, "r2scan_rvv10_gap_without_spin_orbit_coupling_eV": 2.24, "spin_orbit_coupling_included": true, "bare_ionisation_energy_eV": 6.35, "bare_electron_affinity_eV": 3.21}, "fit": "2 cells of CuAlS₂(110) on 3 of AlInAs₂(100), with [1-10] along [011], in 73.3 Å² and 152 atoms; the film is strained by −2.6% and −3.6% in the plane and +2.7% along its normal", "values": {"valence_offset_eV": -0.25, "conduction_offset_eV": 1.49, "work_of_separation_J_per_m2": 0.52, "shortest_distance_across_A": 2.28, "interface_dipole_eV": 0.65, "alignment": "straddling (type I), with the lower conduction edge in AlInAs₂ and the higher valence edge in AlInAs₂"}, "standard_errors": {}, "definitions": {"valence_offset_eV": "The film's valence edge less the substrate's.", "conduction_offset_eV": "The film's conduction edge less the substrate's.", "work_of_separation_J_per_m2": "The energy to part the interface into two relaxed slabs, with the film still strained.", "shortest_distance_across_A": "The shortest distance between an atom of the substrate and one of the film.", "interface_dipole_eV": "How far joining raises the film's levels against the substrate's, from where a common vacuum level puts them."}, "search": ["the learned potential PET-MAD, with D3's dispersion, relaxed 32 placings of 2 pairs of endings, and has a work of separation of 0.51 J/m² for this one", "AlInAs₂ ends, before relaxing and in one cell of its face, in AlAs, InAs at 2.1 Å", "CuAlS₂ ends, before relaxing and in one cell of its face, in CuAlS₂, CuAlS₂ at 1.9 Å", "AlInAs₂'s indices are on its ordered cell's axes, and its (100) is the (110) face of its parent zincblende"], "other_endings": ["in the same DFT with AlInAs₂ ending in InAs, AlAs at 2.1 Å, which ranks 0.08 J/m² behind: valence offset −0.73 eV, conduction offset +1.01 eV, dipole +0.29 eV and work of separation 0.45 J/m², with a bare ionisation energy of 5.33 eV for AlInAs₂ and S–As nearest across (its joined cell's furthest atom, of In, moved 0.84 Å)"], "bonding": "shortest distance across 2.28 Å (S–Al, the film's atom first); contacts within 1.17 times their covalent radii and 0.7 Å of both atoms' shortest: S–Al 2.7 per nm² at 2.28–2.32 Å, Al–As 2.7 per nm² at 2.46–2.50 Å, Cu–As 1.4 per nm² at 2.47 Å", "structure": {"cell_A": [[4.14, 5.898, 0.0], [-8.28, 5.898, 0.0], [0.0, 0.0, 56.0]], "symbols": "In As Al As In As Al As In As Al As In As Al As In As Al As In As Al As In As Al As In As Al As In As Al As In As Al As In As Al As In As Al As In As Al As In As Al As In As Al As In As Al As In As Al As In As Al As S Cu Al S S Cu Al S S Cu Al S S Cu Al S S Cu Al S S Cu Al S S Cu Al S S Cu Al S S Cu Al S S Cu Al S S Cu Al S S Cu Al S S Cu Al S S Cu Al S S Cu Al S S Cu Al S S Cu Al S S Cu Al S S Cu Al S S Cu Al S", "substrate_atoms": 72, "positions_from_the_learned_potential_A": [[-4.14, 5.46, 7.26], [-2.07, 9.97, 6.61], [-2.07, 8.85, 8.79], [-4.14, 7.5, 8.86], [-4.14, 5.88, 10.95], [-2.07, 10.16, 10.91], [-2.07, 8.85, 13.0], [-4.14, 7.5, 13.0], [-4.14, 5.9, 15.07], [-2.07, 10.2, 15.07], [-2.07, 8.85, 17.14], [-4.14, 7.5, 17.14], [-4.14, 5.9, 19.21], [-2.07, 10.2, 19.21], [-2.07, 8.85, 21.28], [-4.14, 7.5, 21.28], [-4.14, 5.9, 23.35], [-2.07, 10.2, 23.35], [-2.09, 8.83, 25.36], [-4.15, 7.49, 25.42], [-4.1, 5.83, 27.44], [-2.19, 10.36, 27.31], [-2.28, 8.54, 28.82], [-3.98, 7.1, 29.7], [-4.14, 11.36, 7.26], [2.07, 4.08, 6.61], [-6.21, 8.85, 8.79], [0.0, 1.6, 8.86], [-4.14, 11.78, 10.95], [2.07, 4.27, 10.91], [2.07, 2.95, 13.0], [0.0, 1.6, 13.0], [0.0, 0.0, 15.07], [2.07, 4.3, 15.07], [2.07, 2.95, 17.14], [0.0, 1.6, 17.14], [0.0, 0.0, 19.21], [2.07, 4.3, 19.21], [2.07, 2.95, 21.28], [0.0, 1.6, 21.28], [0.0, 0.0, 23.35], [2.07, 4.3, 23.35], [-6.19, 8.87, 25.43], [0.01, 1.63, 25.44], [-0.08, 0.18, 27.62], [2.17, 4.28, 27.57], [-5.96, 8.6, 29.48], [-0.06, 1.9, 29.65], [-0.0, 5.46, 7.26], [-2.07, 4.08, 6.61], [-2.07, 2.95, 8.79], [0.0, 7.5, 8.86], [0.0, 5.88, 10.95], [-2.07, 4.27, 10.91], [-2.07, 2.95, 13.0], [0.0, 7.5, 13.0], [-0.0, 5.9, 15.07], [-2.07, 4.3, 15.07], [-2.07, 2.95, 17.14], [0.0, 7.5, 17.14], [-0.0, 5.9, 19.21], [-2.07, 4.3, 19.21], [-2.07, 2.95, 21.28], [0.0, 7.5, 21.28], [-0.0, 5.9, 23.35], [-2.07, 4.3, 23.35], [-2.09, 2.9, 25.38], [-0.01, 7.45, 25.45], [-0.01, 5.73, 27.48], [-2.09, 4.23, 27.43], [-2.24, 2.98, 29.55], [-0.16, 7.63, 29.25], [-3.98, 5.81, 49.39], [-1.76, 1.84, 48.38], [0.54, 4.92, 48.44], [0.18, 2.82, 48.98], [-7.21, 5.75, 47.07], [-3.29, 5.22, 47.3], [1.08, 2.08, 47.08], [-5.12, 8.82, 46.98], [0.1, 2.83, 45.17], [0.03, 5.09, 45.15], [-2.02, 2.16, 45.14], [-4.03, 5.82, 45.16], [-5.08, 8.76, 43.27], [1.05, 2.15, 43.24], [-3.06, 5.09, 43.24], [-7.16, 5.79, 43.21], [-4.05, 5.79, 41.35], [-2.05, 2.15, 41.32], [0.04, 5.09, 41.32], [0.09, 2.86, 41.3], [-7.15, 5.81, 39.43], [-3.09, 5.1, 39.41], [1.08, 2.14, 39.41], [-5.09, 8.74, 39.38], [0.08, 2.84, 37.52], [0.02, 5.1, 37.49], [-2.03, 2.14, 37.49], [-4.05, 5.81, 37.47], [-5.03, 8.75, 35.55], [1.15, 2.03, 35.7], [-3.08, 5.15, 35.56], [-7.09, 5.68, 35.53], [-4.06, 5.93, 33.7], [-2.21, 2.32, 33.61], [0.04, 4.92, 33.76], [0.02, 2.69, 33.85], [-6.93, 5.54, 31.74], [3.47, 5.06, 32.45], [0.81, 1.81, 31.93], [-5.68, 9.05, 31.71], [2.23, 5.81, 49.39], [-3.83, 7.74, 48.38], [-5.67, 4.92, 48.44], [-1.89, 8.72, 48.98], [-1.0, 5.75, 47.07], [2.92, 5.22, 47.3], [-0.99, 7.98, 47.08], [-3.05, 2.93, 46.98], [-1.97, 8.72, 45.17], [-6.18, 5.09, 45.15], [-4.09, 8.06, 45.14], [2.18, 5.82, 45.16], [-3.01, 2.86, 43.27], [-1.02, 8.05, 43.24], [3.15, 5.09, 43.24], [-0.95, 5.79, 43.21], [2.15, 5.79, 41.35], [-4.12, 8.05, 41.32], [-6.17, 5.09, 41.32], [-1.98, 8.76, 41.3], [-0.94, 5.81, 39.43], [3.12, 5.1, 39.41], [-0.99, 8.04, 39.41], [-3.02, 2.84, 39.38], [-1.98, 8.74, 37.52], [-6.19, 5.1, 37.49], [-4.1, 8.04, 37.49], [2.16, 5.81, 37.47], [-3.1, 2.91, 35.64], [-1.1, 8.04, 35.49], [3.18, 5.09, 35.61], [-0.95, 5.77, 35.59], [2.05, 5.93, 33.87], [-4.2, 8.24, 33.34], [-6.04, 4.91, 33.66], [-1.92, 8.58, 33.42], [-0.74, 5.58, 31.81], [-3.05, 5.75, 31.59], [-0.54, 7.79, 31.68], [-2.96, 3.34, 31.74]], "relaxed_positions_A": [[-4.14, 5.46, 7.26], [-2.07, 9.97, 6.61], [-2.07, 8.85, 8.79], [-4.14, 7.5, 8.86], [-4.14, 5.88, 10.95], [-2.07, 10.16, 10.91], [-2.07, 8.85, 13.0], [-4.14, 7.5, 13.0], [-4.14, 5.9, 15.07], [-2.07, 10.2, 15.07], [-2.07, 8.85, 17.14], [-4.14, 7.5, 17.14], [-4.14, 5.9, 19.21], [-2.07, 10.2, 19.21], [-2.07, 8.85, 21.28], [-4.14, 7.5, 21.28], [-4.14, 5.9, 23.35], [-2.07, 10.2, 23.35], [-2.08, 8.83, 25.37], [-4.15, 7.49, 25.41], [-4.09, 5.84, 27.44], [-2.19, 10.37, 27.31], [-2.28, 8.54, 28.83], [-3.98, 7.08, 29.71], [-4.14, 11.36, 7.26], [2.07, 4.08, 6.61], [-6.21, 8.85, 8.79], [0.0, 1.6, 8.86], [-4.14, 11.78, 10.95], [2.07, 4.27, 10.91], [2.07, 2.95, 13.0], [0.0, 1.6, 13.0], [0.0, 0.0, 15.07], [2.07, 4.3, 15.07], [2.07, 2.95, 17.14], [0.0, 1.6, 17.14], [0.0, 0.0, 19.21], [2.07, 4.3, 19.21], [2.07, 2.95, 21.28], [0.0, 1.6, 21.28], [0.0, 0.0, 23.35], [2.07, 4.3, 23.35], [-6.19, 8.88, 25.44], [0.01, 1.62, 25.44], [-0.08, 0.18, 27.63], [2.17, 4.28, 27.57], [-5.94, 8.6, 29.49], [-0.06, 1.91, 29.65], [-0.0, 5.46, 7.26], [-2.07, 4.08, 6.61], [-2.07, 2.95, 8.79], [0.0, 7.5, 8.86], [0.0, 5.88, 10.95], [-2.07, 4.27, 10.91], [-2.07, 2.95, 13.0], [0.0, 7.5, 13.0], [0.0, 5.9, 15.07], [-2.07, 4.3, 15.07], [-2.07, 2.95, 17.14], [0.0, 7.5, 17.14], [0.0, 5.9, 19.21], [-2.07, 4.3, 19.21], [-2.07, 2.95, 21.28], [0.0, 7.5, 21.28], [0.0, 5.9, 23.35], [-2.07, 4.3, 23.35], [-2.08, 2.9, 25.38], [-0.01, 7.44, 25.46], [-0.02, 5.73, 27.5], [-2.09, 4.22, 27.43], [-2.24, 2.98, 29.56], [-0.17, 7.63, 29.27], [-3.98, 5.81, 49.41], [-1.77, 1.84, 48.4], [0.53, 4.92, 48.46], [0.18, 2.82, 49.0], [-7.22, 5.75, 47.08], [-3.3, 5.22, 47.32], [1.08, 2.08, 47.1], [-5.13, 8.82, 46.99], [0.1, 2.82, 45.19], [0.02, 5.09, 45.16], [-2.02, 2.16, 45.16], [-4.04, 5.82, 45.18], [-5.08, 8.76, 43.28], [1.05, 2.15, 43.25], [-3.06, 5.09, 43.26], [-7.16, 5.79, 43.23], [-4.06, 5.79, 41.37], [-2.06, 2.15, 41.34], [0.04, 5.09, 41.34], [0.09, 2.86, 41.32], [-7.15, 5.81, 39.45], [-3.09, 5.1, 39.42], [1.08, 2.14, 39.43], [-5.09, 8.74, 39.4], [0.08, 2.84, 37.54], [0.01, 5.1, 37.51], [-2.03, 2.14, 37.51], [-4.05, 5.81, 37.49], [-5.03, 8.76, 35.56], [1.16, 2.04, 35.71], [-3.08, 5.14, 35.58], [-7.09, 5.68, 35.53], [-4.06, 5.91, 33.7], [-2.2, 2.31, 33.64], [0.03, 4.92, 33.76], [0.02, 2.68, 33.85], [-6.93, 5.53, 31.72], [3.46, 5.07, 32.41], [0.81, 1.79, 31.95], [-5.67, 9.04, 31.71], [2.23, 5.81, 49.41], [-3.84, 7.74, 48.4], [-5.68, 4.92, 48.46], [-1.89, 8.71, 49.0], [-1.01, 5.75, 47.08], [2.91, 5.22, 47.32], [-0.99, 7.98, 47.1], [-3.06, 2.92, 46.99], [-1.97, 8.72, 45.19], [-6.19, 5.09, 45.16], [-4.09, 8.05, 45.16], [2.17, 5.82, 45.18], [-3.01, 2.86, 43.28], [-1.02, 8.05, 43.25], [3.15, 5.09, 43.26], [-0.95, 5.79, 43.23], [2.15, 5.79, 41.37], [-4.13, 8.05, 41.34], [-6.17, 5.09, 41.34], [-1.98, 8.76, 41.32], [-0.94, 5.81, 39.45], [3.12, 5.1, 39.42], [-0.99, 8.04, 39.43], [-3.02, 2.84, 39.4], [-1.99, 8.74, 37.54], [-6.2, 5.1, 37.51], [-4.1, 8.04, 37.51], [2.16, 5.81, 37.49], [-3.11, 2.91, 35.65], [-1.1, 8.03, 35.51], [3.18, 5.09, 35.63], [-0.95, 5.77, 35.6], [2.05, 5.91, 33.86], [-4.22, 8.21, 33.36], [-6.05, 4.91, 33.66], [-1.93, 8.57, 33.43], [-0.74, 5.58, 31.81], [-3.06, 5.75, 31.58], [-0.53, 7.78, 31.73], [-2.94, 3.33, 31.74]], "largest_force_eV_per_A": 0.032}, "run_times": ["structure search with the learned potential PET-MAD and D3 (152 atoms): 244 s on 16 vCPUs (AMD EPYC).", "r²SCAN+rVV10 potentials and edges of a bulk crystal in our DFT code, 2 runs (4 to 8 atoms): 4 to 6 s each on 16 vCPUs (AMD EPYC).", "HSE06 band edges of a bulk crystal in our DFT code, 2 runs (4 to 8 atoms): 7 to 15 s each on 16 vCPUs (AMD EPYC).", "r²SCAN+rVV10 relaxation of a slab in our DFT code, 5 runs (72 to 152 atoms): 33 to 317 s each on 16 vCPUs (AMD EPYC).", "r²SCAN+rVV10 single point of a slab in our DFT code, 5 runs (72 to 152 atoms): 46 to 212 s each on 16 vCPUs (AMD EPYC)."]}